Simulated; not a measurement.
{"formula": "Y11Nb3O24", "space_group": "P1", "property": "a calculation that gave no result", "of": {"calculation": "a switching path"}, "method": {"name": "a switching path, for the crystal as relaxed in r²SCAN", "program": "The DFT code for the ground state"}, "notes": ["The remaining notes are on the crystal's structure and ground state.", "In a wide-gap oxide of Ti, V, Nb, Ta, Mo or W, the gap in r²SCAN is typically 0 to 15% below the measured edge of absorption, by our tests."], "structure": {"cell": {"a": 8.298, "b": 8.341, "c": 8.4, "alpha": 70.84, "beta": 72.43, "gamma": 71.55}, "sites": [["Y", "1a", 0, 0, 0], ["Y", "1a", 0.0204, 0.8065, 0.6688], ["Y", "1a", 0.1928, 0.3597, 0.8846], ["Y", "1a", 0.2224, 0.1716, 0.547], ["Y", "1a", 0.3222, 0.9756, 0.2096], ["Y", "1a", 0.4964, 0.4984, 0.4829], ["Y", "1a", 0.5272, 0.3044, 0.1543], ["Y", "1a", 0.6888, 0.8657, 0.3792], ["Y", "1a", 0.715, 0.6658, 0.0452], ["Y", "1a", 0.8331, 0.4644, 0.6923], ["Y", "1a", 0.8868, 0.1964, 0.3512], ["Nb", "1a", 0.1001, 0.5956, 0.2815], ["Nb", "1a", 0.4001, 0.6835, 0.8271], ["Nb", "1a", 0.6059, 0.0815, 0.7666], ["O", "1a", 0.0108, 0.3782, 0.4073], ["O", "1a", 0.034, 0.2408, 0.7827], ["O", "1a", 0.0963, 0.1706, 0.1104], ["O", "1a", 0.1175, 0.0065, 0.4537], ["O", "1a", 0.1865, 0.802, 0.1727], ["O", "1a", 0.2107, 0.8894, 0.7831], ["O", "1a", 0.2713, 0.5255, 0.0262], ["O", "1a", 0.2862, 0.5992, 0.6936], ["O", "1a", 0.3163, 0.4416, 0.3597], ["O", "1a", 0.3969, 0.2278, 0.6747], ["O", "1a", 0.4436, 0.0749, 0.354], ["O", "1a", 0.4725, 0.1635, 0.9811], ["O", "1a", 0.5074, 0.8576, 0.8767], ["O", "1a", 0.5357, 0.7502, 0.2789], ["O", "1a", 0.5816, 0.6678, 0.6145], ["O", "1a", 0.6076, 0.5138, 0.9248], ["O", "1a", 0.6816, 0.417, 0.2542], ["O", "1a", 0.6988, 0.2913, 0.6364], ["O", "1a", 0.7441, 0.9874, 0.5636], ["O", "1a", 0.777, 0.0915, 0.1902], ["O", "1a", 0.8136, 0.9446, 0.8689], ["O", "1a", 0.9042, 0.7136, 0.1715], ["O", "1a", 0.9418, 0.5673, 0.8504], ["O", "1a", 0.9678, 0.6764, 0.486]], "relaxed_in": "r²SCAN", "starting_structure": "a guess, made by putting other elements into another crystal's structure, and relaxing or resizing it with learned potentials"}, "ground_state": {"method": "r²SCAN", "program": "dft", "energy_above_hull_meV_per_atom": 0, "magnetic_order": "none"}, "notes_on_the_results": {"notes": ["The polarisation would be the change from a reference, a non-polar structure halfway to the reversed crystal, and each one that DFT was given couldn't be relaxed, or changed too far as it relaxed. The search found only far references, which take a large shear, or a shift of over 1.2 Å for some atom or 0.56 Å as a root mean square. A real crystal may well not switch by so long a route. Of four far references that were found, DFT was given only the one that a learned potential, PET-OMat, chose after relaxing each itself. No value here is the potential's."]}, "run_times": {"this_calculation": ["The learned potential PET-OMat, screening of polarisation-switching paths (38 atoms, 4 paths): 41 s on 4 vCPUs (Intel Xeon).", "r²SCAN relaxation, 2 runs (38 atoms, 3×3×3 k-mesh): 16 s (2 steps) and 1.8 min (22 steps) on 16 vCPUs (AMD EPYC).", "r²SCAN single point (38 atoms, 80 k-points): 43 s on 16 vCPUs (AMD EPYC).", "Together these used 48 vCPU-minutes."]}}